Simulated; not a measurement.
{"formula": "ScSi4B18C", "space_group": "C2/m", "property": "band gap", "method": {"name": "HSE06, without phonons or spin–orbit coupling, but for the values that name the coupling", "program": "dft", "known_error": "In our tests on 150 semiconductors to which it gave 1 to 4 eV, HSE06 missed the measured gap by 0.3 eV on average, and was up to about 1 eV too narrow in ionic ones."}, "notes": ["HSE06's band edges were sought on its k-mesh, at points where the ground state's bands lie at or near their edges, and where its own levels pointed to a narrower gap. So a place that symmetry doesn't fix is usually taken from those bands, and is only rough.", "Coordinates of k are in the reciprocal axes of the conventional cell."], "structure": {"cell": {"a": 12.193, "b": 9.961, "c": 7.83, "beta": 104.95}, "sites": [["Sc", "4e", 0.25, 0.25, 0], ["Si", "4i", 0.0715, 0, 0.9273], ["Si", "4i", 0.2357, 0, 0.1572], ["Si", "8j", 0.0403, 0.1932, 0.7575], ["B", "4i", 0.376, 0, 0.0627], ["B", "4i", 0.4881, 0, 0.7694], ["B", "8j", 0.035, 0.356, 0.9135], ["B", "8j", 0.1101, 0.41, 0.1265], ["B", "8j", 0.118, 0.2045, 0.393], ["B", "8j", 0.142, 0.3705, 0.4881], ["B", "8j", 0.1574, 0.2192, 0.6246], ["B", "8j", 0.1972, 0.3235, 0.3007], ["B", "8j", 0.2117, 0.0851, 0.5219], ["B", "8j", 0.2386, 0.1537, 0.325], ["C", "4i", 0.4482, 0, 0.5509]], "relaxed_in": "r²SCAN", "starting_structure": "a guess, made by putting other elements into another crystal's structure, and relaxing or resizing it with learned potentials"}, "values": {"band_gap_eV": 1.64, "gap_type": "indirect", "valence_top_at": "near k = (0.52, 0.03, −0.22)", "conduction_bottom_at": "Γ", "least_direct_gap_eV": 1.74, "least_direct_gap_at": "Γ", "band_gap_with_spin_orbit_eV": 1.64}, "ground_state": {"method": "r²SCAN", "program": "dft", "energy_above_hull_meV_per_atom": 0, "band_gap_eV": 1.12, "magnetic_order": "none"}, "notes_on_the_results": {"notes": ["At their nearest, the two edges' k-points lie 0.29 Å⁻¹ apart.", "Spin–orbit coupling doesn't change the gap in r²SCAN on this structure, and so is taken not to change HSE06's."]}, "run_times": {"this_property": ["HSE06 single point with band energies (48 atoms, 45 k-points, bands at 10 k-points): 40 s on 32 vCPUs (AMD EPYC).", "r²SCAN+SOC single point with band energies (48 atoms, 24 k-points, with a search for the band edges over many further k-points): 27 s on 16 vCPUs (AMD EPYC).", "Together these used 29 vCPU-minutes.", "Of these, the runs added for a study of the band edges with spin–orbit coupling (methods run: r²SCAN+SOC) used 7.2 vCPU-minutes.", "A calculation may also rest on runs that weren't added for it."]}}